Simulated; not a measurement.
{"property": "segregation of a dopant, solute or vacancy to a planar fault", "host": "InP", "host_structure": "zinc-blende", "fault": "coherent twin boundary on (1 1 1)", "guest": "Ga on a site of In, neutral", "series": ["Guests on sites of In at the coherent twin boundary on (1 1 1) in zinc-blende InP"], "definition": "A segregation energy is that of the cell with the guest at a site, less that with it at the reference, 8.2 Å from the fault's middle. A negative one means that the fault binds the guest. The twin is a rotated one, which keeps the crystal's polarity. The record is for this charge alone, which needn't be the stable one.", "method": "r²SCAN in VASP 6.6.1, with plane waves and PAW, in a fixed periodic cell of 240 sites, in which the faults lie 17 Å apart and the guest 14.6 Å from its images. The learned potential PET-MAD, which knows no charge, relaxed 20 starts, with the guest or its neighbours pushed off each site. r²SCAN relaxed every atom, from each ideal site, shaken and without symmetry. It took the PAW files P, In and Ga_d, and our own optimiser moved the atoms. Any Bader charges are critic2's, on VASP's grid, and any moments are within the PAW spheres. The plane waves had a cutoff of 350 eV, with Gaussian smearing of 0.01 eV, and energies are taken to zero width. The k-mesh was 2×2×1, shifted off Γ. Each final structure was run with and without spin, unless it had closed shells and a gap of over 0.4 eV, and the lower state kept. HSE06 and PBEsol repeated the main sites as single points on r²SCAN's structures, at 350 and 350 eV. The structures were scaled by 0.998 for PBEsol, which brings the pure host to that functional's own volume. HSE06 began from r²SCAN's spin, at the one k-point (¼, ¼, ¼) and with a coarser grid for the orbitals, and its energies add r²SCAN's change from those to its own mesh and grid. There is no spin–orbit coupling, and no vibration or temperature. Neighbours are listed out to 3.14 Å, or to 1.22 times the nearest one's distance if that is more. The clean fault's and the perfect crystal's values are from smaller cells, with their own meshes and cutoffs.", "known_errors": "No segregation energy has been checked against a measurement. Wider or longer cells moved ten guests' energies by 0.003 eV (3%) on average, and at most by 0.019. A search with about three times the starts, and harder shakes, changed one of 32 cases drawn at random by over 0.01 eV: an interstitial H, by 0.08. None of those guests had a lone pair. Any checks and tests that are quoted were made in another program, our DFT code, on like cells. On 33 cases in semiconductors, the two programs' segregation energies differed on average by 0.005 eV (2%) in r²SCAN and 0.004 (2%) in HSE06, and at most by 0.04 of 1.5 eV.", "segregation_energy_on_the_site_nearest_the_fault's_middle_eV": {"r2SCAN": 0.018, "HSE06": 0.016, "PBEsol": 0.016}, "agreement": "The methods agree on the sign. They span 0.002, or 12% of their mean size.", "lowest_site_near_the_fault": {"height_ang": 2.15, "segregation_energy_eV": {"r2SCAN": 0.001, "HSE06": 0.001, "PBEsol": 0.0}}, "sites": [{"height_ang": -1.29, "segregation_energy_eV": {"r2SCAN": 0.018, "HSE06": 0.016, "PBEsol": 0.016}, "r2SCAN": {"without_the_guest": {"stacking": "hexagonal", "neighbours_ang": "3 P at 2.576, 1 P at 2.582"}, "neighbours_ang": "3 P at 2.408, 1 P at 2.415", "move_off_the_site_ang": 0.0, "bader_charge_e": 0.9, "gap_on_a_mesh_that_misses_the_band_edges_eV": 1.74}}, {"height_ang": 2.15, "segregation_energy_eV": {"r2SCAN": 0.001, "HSE06": 0.001, "PBEsol": 0.0}, "r2SCAN": {"without_the_guest": {"stacking": "cubic", "neighbours_ang": "4 P at 2.574"}, "neighbours_ang": "4 P at 2.405", "move_off_the_site_ang": 0.0, "bader_charge_e": 0.9, "gap_on_a_mesh_that_misses_the_band_edges_eV": 1.74}}, {"height_ang": -4.73, "segregation_energy_eV": {"r2SCAN": 0.002}, "r2SCAN": {"without_the_guest": {"stacking": "cubic", "neighbours_ang": "4 P at 2.575"}, "neighbours_ang": "3 P at 2.408, 1 P at 2.410", "move_off_the_site_ang": 0.01, "bader_charge_e": 0.9, "gap_on_a_mesh_that_misses_the_band_edges_eV": 1.73}}, {"height_ang": 5.58, "segregation_energy_eV": {"r2SCAN": 0.0}, "r2SCAN": {"without_the_guest": {"stacking": "cubic", "neighbours_ang": "4 P at 2.575"}, "neighbours_ang": "4 P at 2.407", "move_off_the_site_ang": 0.0, "bader_charge_e": 0.9, "gap_on_a_mesh_that_misses_the_band_edges_eV": 1.73}}, {"height_ang": -8.16, "role": "the reference", "stands_at_eV": 0.0, "r2SCAN": {"without_the_guest": {"stacking": "cubic", "neighbours_ang": "4 P at 2.575"}, "neighbours_ang": "4 P at 2.407", "move_off_the_site_ang": 0.0, "bader_charge_e": 0.9, "gap_on_a_mesh_that_misses_the_band_edges_eV": 1.74}}], "change_in_the_fault's_energy_for_each_percent_of_those_sites_mJ_per_m2": {"about": "It's an estimate for dilute guests spread at random, with no segregation. One part sums the energies on the 3 atomic planes of In nearest the fault, and is uncertain by about 0.2, from the reference alone. The other is from the fault's own stress, as each per cent changes the lattice by −0.085%, taken as alike along all axes.", "r2SCAN": 0.1, "its_parts": {"from_the_sites": 0.2, "from_the_lattice": -0.1}}, "relaxation_volume_at_the_reference_from_the_cell's_pressure_r2SCAN_ang3": -13.4, "clean_fault_r2SCAN": {"energy_mJ_per_m2": 8.3, "expansion_along_the_normal_ang": 0.007, "volume_for_each_site_ang3": 26.29}, "perfect_crystal_r2SCAN": {"space_group": "F-43m (216)", "unstrained_cell_to_which_the_indices_refer": {"a_ang": 5.946, "b_ang": 5.946, "c_ang": 5.946, "alpha": 90.0, "beta": 90.0, "gamma": 90.0}, "bulk_modulus_at_fixed_shape_and_sites_GPa": 70, "unstrained_gap_on_its_own_denser_mesh_eV": 0.94}, "structures_r2SCAN": {"about": "The atoms are those nearest the guest, in Å from it, with z along the fault's normal.", "cell_ang": [[12.614, -7.283, 0.0], [0.0, 14.566, 0.0], [0.0, 0.0, 34.347]], "at_a_height_of_-1.29_ang": ["Ga 0.000 0.000 0.000", "P 1.967 1.136 -0.801", "P -1.967 1.135 -0.800", "P -0.001 -2.272 -0.801", "P -0.001 0.001 2.415", "In 2.075 1.199 -3.388", "In -0.001 -2.397 -3.388", "In -2.077 1.198 -3.388", "In 4.156 -0.007 0.004", "In 2.084 -3.596 0.004", "In 2.076 1.200 3.396", "In 2.072 3.604 0.004", "In -2.085 -3.596 0.004", "In -0.001 -2.398 3.396", "In -4.158 -0.007 0.004", "In -2.073 3.604 0.004", "In -2.079 1.200 3.396"], "at_the_reference": ["Ga 0.000 0.000 0.000", "P 0.001 0.000 2.405", "P 1.967 1.135 -0.800", "P -1.966 1.135 -0.800", "P 0.000 -2.271 -0.800", "In 2.075 1.198 -3.389", "In -2.077 -1.200 3.386", "In 2.078 -1.200 3.386", "In 0.000 -2.396 -3.389", "In 0.001 2.399 3.386", "In -2.075 1.198 -3.389", "In 2.076 3.601 -0.001", "In -2.081 -3.599 -0.001", "In -4.157 -0.003 -0.001", "In -2.076 3.601 -0.001", "In 4.158 -0.003 -0.001", "In 2.081 -3.599 -0.001"]}, "run_times": ["r²SCAN relaxation of the perfect crystal, in VASP (2 atoms): 128 s on 16 vCPUs (AMD EPYC).", "r²SCAN relaxation of a fault, with single points of it and of the perfect crystal, in VASP (20 atoms): 197 s on 32 vCPUs (AMD EPYC).", "a search of a guest's sites and forms on the learned potential PET-MAD (240 atoms): 85 s on 16 vCPUs (AMD EPYC).", "r²SCAN runs of the wide cell without a guest, in VASP, 2 runs (240 atoms): 1,404 to 3,933 s each on 32 vCPUs (AMD EPYC).", "r²SCAN relaxation and single point of a guest at one site, in VASP, 5 runs (240 atoms): 3,884 to 7,916 s each on 32 vCPUs (AMD EPYC, Intel Xeon).", "HSE06 single points on r²SCAN's structures, in VASP, 3 runs (240 atoms): 5,529 to 6,305 s each on 32 vCPUs (AMD EPYC).", "PBEsol search for the perfect crystal's volume, in VASP (2 atoms): 20 s on 16 vCPUs (AMD EPYC).", "PBEsol single points on r²SCAN's structures, in VASP, 3 runs (240 atoms): 426 to 454 s each on 32 vCPUs (AMD EPYC, Intel Xeon)."]}